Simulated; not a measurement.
{"formula": "K3LaSi2O7", "space_group": "P6_3/mmc", "property": "band gap", "method": {"name": "HSE06, without phonons or spin–orbit coupling, but for the values that name the coupling", "program": "dft", "known_error": "In our tests on crystals other than halides to which it gave 4 to 6 eV, HSE06 missed 14 measured band gaps by 0.4 eV on average, nearly always too narrow, and 28 edges of absorption by as much, either way."}, "structure": {"cell": {"a": 5.937, "c": 14.522}, "sites": [["K", "2b", 0, 0, 0.25], ["K", "4f", "1/3", "2/3", 0.5854], ["La", "2a", 0, 0, 0], ["Si", "4f", "1/3", "2/3", 0.1368], ["O", "2c", "1/3", "2/3", 0.25], ["O", "12k", 0.1837, 0.3674, 0.1009]], "relaxed_in": "r²SCAN", "starting_structure": "a guess, made by putting other elements into another crystal's structure, and relaxing or resizing it with learned potentials"}, "values": {"band_gap_eV": 5.05, "gap_type": "direct", "valence_top_at": "Γ", "conduction_bottom_at": "Γ", "least_direct_gap_eV": 5.05, "band_gap_with_spin_orbit_eV": 5.05}, "ground_state": {"method": "r²SCAN", "program": "dft", "energy_above_hull_meV_per_atom": 4, "band_gap_eV": 4.08, "magnetic_order": "none"}, "notes_on_the_results": {"notes": ["Spin–orbit coupling doesn't change the gap in r²SCAN on this structure, and so is taken not to change HSE06's."]}, "run_times": {"this_property": ["HSE06 single point with band energies (26 atoms, 32 k-points, bands at 2 k-points): 31 s on 16 vCPUs (AMD EPYC).", "r²SCAN+SOC single point with band energies (26 atoms, 32 k-points, with a search for the band edges over many further k-points): 20 s on 16 vCPUs (AMD EPYC).", "Together these used 14 vCPU-minutes.", "Of these, the runs added for a study of the band edges with spin–orbit coupling (methods run: r²SCAN+SOC) used 5.3 vCPU-minutes.", "A calculation may also rest on runs that weren't added for it."]}}